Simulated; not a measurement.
{"reaction": "PtH2F4 + AlH3 → PtH3F3 + AlH2F", "what": "Exchange of ligands in the gas: F on Pt changes places with H on the Al of AlH3.", "about": "One reaction of two uncharged molecules in the gas. The first is a precursor for atomic layer or chemical vapour deposition, a fragment of one or the product of its earlier exchanges, and the other a co-reactant, etchant, by-product or radical that it may meet. Such reactions run where doses overlap, and are only analogues of those on a surface. The reaction was listed by rule, so the same pair may react faster in another way, and its molecules may never have been made. Each is taken as a monomer, though some, such as BH3 and many of Al's, dimerise. Formulas show which atoms are joined, and no multiple bonds.", "method": {"program": "PySCF 2.15.1, in Gaussian basis sets with density fitting. Elements beyond Kr have scalar-relativistic core potentials, and lighter ones no relativity.", "search": "The learned potential OrbMol-v2 searched each molecule's shapes, conformers and spins. It sought the path from random guesses with the bonds half made, and by drawing the free molecules together, and followed each saddle down on both sides. Isomers of one complex are taken to interconvert freely.", "structures": "The lowest few forms of each molecule and the lowest path's saddles were relaxed in ωB97X-D3(BJ), in def2-TZVP with def2-SVP on C and H. So were that path's intermediates, and the reactants' complex and the deepest one where the potential binds them by over 34 kJ/mol, in one whole spin. That functional also gave the harmonic vibrations (by finite differences), the dipoles, the Mayer bond orders and the Hirshfeld charges, whose free atoms are spherical, spin-restricted Hartree–Fock ones.", "energies": "Single points on those structures in def2-TZVPD, with no counterpoise correction. ωB97M-V is the main method, and each molecule has the spin that is lowest in it. Open shells are unrestricted, and so is a singlet saddle, pair's complex or molecule with a partly filled d shell, where ωB97X-D3(BJ) finds that lower. Those states were tested for stability only in that functional, from which the others start. The d⁰ molecules of Cr, Ru and Os were tested too, unless a doubt says otherwise, but are taken as open shells only where all four functionals prefer that by 8 kJ/mol or more, since exact exchange favours it. Other singlet molecules are restricted and untested. r²SCAN has no exact exchange, and usually puts barriers too low. Spin–orbit coupling is left out, but for the levels of free O, OH and halogen atoms, which are from separate first-order PBE0 runs in our DFT code.", "CCSD(T)": "On restricted Hartree–Fock orbitals with a frozen core, in def2-TZVPP, plus MP2's change on going to def2-QZVPP. It isn't extrapolated to a complete basis. Transition metals' outer s and p shells, and the d shells of Ga to Br and In to I, are correlated in these valence bases with no counterpoise correction, which overbinds their saddles and complexes (by up to 26 kJ/mol, or 39%, in a few tests in MP2).", "thermal_terms": "Ideal gases at 1 bar, of rigid rotors with unscaled harmonic vibrations, each in one conformer. The entropy of modes under about 100 cm⁻¹ is damped by Grimme's formula. All the methods share these terms."}, "known_errors": ["Against measurements on small molecules, ωB97M-V missed three of our five marks. Its reaction enthalpies are off by 7 kJ/mol on average (8%) in 27 cases with no transition metal, which passed, and by 20 (24%) in 14 with one, which missed. Its 16 rates of abstraction are off threefold on average, which passed. Its 12 other rates are off twentyfold, and their changes between like cases by 106%, which missed. The worst are its only two of transition metals: Ti(NMe2)4 with NH3 is ten million times too slow, for no known reason, and Fe(CO)4 with H2, which changes spin, 20,000 times too fast. Its 20 activation energies are off by 7 kJ/mol (42%), which missed. In that order CCSD(T), which lacks that Ti case, is off by 6%, 16%, elevenfold, eightfold and 21%. Four more cases have no calculated rate. Nearly all the rates are of silanes and germanes, and none is of Mo, W, Ru, Rh or Ir, nor of an exchange between centres, a silylation, an addition to an oxo or a transfer of O.", "In 47 random cases with a rate, most of them small, a separate search from other random starts gave one over ten times higher in 1 (2%), by 300,000 times, and over ten times lower in 2.", "DFT refines only the potential's lowest saddle for a stage, unless that fails. "], "molecules": {"PtH2F4": {"spin": "singlet", "reacting_bonds": ["Pt–F 2.10 Å, order 0.38"], "charges_e": ["Pt +0.69"], "dipole_D": 2.92, "symmetry_number": 1}, "AlH3": {"spin": "singlet", "reacting_bonds": ["Al–H 1.59 Å, order 0.95"], "charges_e": ["Al +0.49"], "dipole_D": 0.0, "symmetry_number": 6}, "PtH3F3": {"spin": "triplet", "reacting_bonds": ["Pt–H 1.55 Å, order 0.85"], "charges_e": ["Pt +0.66"], "dipole_D": 3.68, "symmetry_number": 1}, "AlH2F": {"spin": "singlet", "reacting_bonds": ["Al–F 1.66 Å, order 1.08"], "charges_e": ["Al +0.61"], "dipole_D": 1.37, "symmetry_number": 2}}, "reaction_enthalpy_at_298_K_kJ_mol": {"ωB97M-V": 70.8, "PBE0-D3(BJ)": 39.4, "r²SCAN-D4": -6.0, "CCSD(T)": 63.2, "range": "76.8 kJ/mol, 171% of their mean size", "signs": "differ"}, "of_which_zero_point_kJ_mol": 1.9, "reaction_entropy_at_298_K_J_mol_K": 26.1, "ωB97M-V_reaction_free_energy_at_1_bar_kJ_mol": {"100 °C": 61.1, "200 °C": 58.7, "300 °C": 56.2, "400 °C": 53.7}, "paths": [{"whole_spin": "singlet", "tries": 240, "path": "None was found, which doesn't show that the reaction is slow."}, {"whole_spin": "triplet", "tries": 240, "path": "None was found, which doesn't show that the reaction is slow."}], "doubts": ["An open 5d shell has strong spin–orbit coupling, which is left out, and can move these energies by tens of kJ/mol.", "Some of these results are doubtful; see the notes after them."], "notes_on_the_results": {"doubts": ["PtH3F3 didn't converge in PW6B95-D3(BJ).", "In ωB97X-D3(BJ) PtH3F3 has a singlet form at least 240 kJ/mol lower, in which a new H–H bond has formed, so it may not last."]}, "run_times": ["search over shapes, conformers and spins, with the learned potential OrbMol-v2, 4 runs (4 to 7 atoms): 10 to 41 s each on 4 vCPUs (AMD EPYC, Intel Xeon).", "ωB97X-D3(BJ) relaxations and vibrations, and single points in four functionals, in PySCF, 2 runs (7 atoms): 2,108 to 2,722 s each on 16 vCPUs (Intel Xeon).", "search for forms with the ligands in other places, with the learned potential OrbMol-v2 (7 atoms): 17 s on 4 vCPUs (AMD EPYC).", "ωB97X-D3(BJ) relaxations and vibrations, and single points in four functionals, in PySCF, 2 runs (4 atoms): 15 to 22 s each on 4 vCPUs (AMD EPYC).", "search for a reaction's path, with the learned potential OrbMol-v2, 4 runs (11 atoms): 142 to 470 s each on 16 vCPUs (AMD EPYC, Intel Xeon).", "ωB97X-D3(BJ) relaxation of a complex, in PySCF (11 atoms): 576 s on 8 vCPUs (AMD EPYC).", "CCSD(T) in a triple-zeta basis, and MP2 in that and a quadruple-zeta one, in PySCF, 2 runs (7 atoms): 285 to 1,316 s each on 8 vCPUs (AMD EPYC).", "CCSD(T) in a triple-zeta basis, and MP2 in that and a quadruple-zeta one, in PySCF, 2 runs (4 atoms): 7 to 49 s each on 4 vCPUs (AMD EPYC)."]}